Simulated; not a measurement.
{"formula": "Y6MgSi2Se14", "space_group": "P3", "property": "effective masses", "method": {"name": "r²SCAN without spin–orbit coupling or phonons, as the bare bands' conductivity masses, averaged over each edge's carriers at 300 K", "program": "The DFT code and BoltzTraP2 26.3.1", "known_error": "In our tests against HSE06 with spin–orbit coupling, r²SCAN's mean masses were 8% off for the electrons of 12 semiconductors and 13% off for the holes of nine, which were mostly too light."}, "notes": ["A carrier's mass is the harmonic mean over directions.", "The distance to the next band is the least at one k-point, among the states within 0.1 eV of the edge.", "Coordinates of k are in the reciprocal axes of the conventional cell.", "The remaining notes are on the crystal's structure and ground state.", "The gap in r²SCAN is typically 20 to 30% too narrow, by our tests."], "values": {"electron_mass_mₑ": 0.91, "electron_masses_by_direction_mₑ": {"in the ab plane": 0.98, "along c": 0.81}, "electron_density_of_states_mass_mₑ": 1.3, "effective_density_of_conduction_states_at_300_K_per_cm3": 3.7e+19, "conduction_bottom_at": "K", "distance_to_the_next_conduction_band_eV": 0.28, "hole_mass_mₑ": 2.1, "hole_masses_by_direction_mₑ": {"in the ab plane": 1.7, "along c": 4.0}, "hole_density_of_states_mass_mₑ": 3.1, "effective_density_of_valence_states_at_300_K_per_cm3": 1.4e+20, "valence_top_at": "near k = (0, 0, 0.05)", "distance_to_the_next_valence_band_eV": 0.0}, "structure": {"cell": {"a": 10.277, "c": 6.047}, "sites": [["Y", "3d", 0.137, 0.3578, 0], ["Y", "3d", 0.3602, 0.2229, 0.5044], ["Mg", "1a", 0, 0, 0.2978], ["Si", "1b", "1/3", "2/3", 0.4116], ["Si", "1c", "2/3", "1/3", 0.919], ["Se", "1b", "1/3", "2/3", 0.7848], ["Se", "1c", "2/3", "1/3", 0.2916], ["Se", "3d", 0.0981, 0.2533, 0.543], ["Se", "3d", 0.1005, 0.5779, 0.2598], ["Se", "3d", 0.2521, 0.1523, 0.0576], ["Se", "3d", 0.5221, 0.1007, 0.7666]], "relaxed_in": "r²SCAN", "starting_structure": "a guess, made by putting other elements into another crystal's structure, and relaxing or resizing it with learned potentials"}, "ground_state": {"method": "r²SCAN", "program": "dft", "energy_above_hull_meV_per_atom": 20, "magnetic_order": "none"}, "run_times": {"this_property": ["r²SCAN single point with band energies, 6 runs (23 atoms, 24 k-points): from 15 s (bands at 22 k-points) to 3.3 min (bands at 320 k-points) on 16 vCPUs (AMD EPYC), summing to 9.8 min.", "r²SCAN single point with band energies (23 atoms, 24 k-points, bands at 2 k-points): 19 s on 4 vCPUs (AMD EPYC).", "BoltzTraP2, band interpolation and Boltzmann transport (23 atoms, 8 bands, 452 irreducible k-points): 24 s on 4 vCPUs (AMD EPYC).", "Together these used 2.7 vCPU-hours."]}}